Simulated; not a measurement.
{"series": "Reactions of Ru(Me-amd)2(CO) in the gas: oxidative addition", "what_changes": "the other molecule", "about": "These values are gathered from the members' own records, and the series may have further members that aren't given here. A pair of members is compared in the methods that have both. The methods disagree on it if two put it in opposite orders, each by more than any stated margin, and it's otherwise too close to tell if one is within that margin. Signs are counted likewise. A percentage is null where the mean size is within the margin. Agreement between methods doesn't show that they're right.", "quantities": [{"quantity": "the reaction's enthalpy at 298 K, in kJ/mol", "methods_and_checks": ["Single points in def2-TZVPD in PySCF, on ωB97X-D3(BJ) structures (or in a few cases ωB97X-V's) that the learned potential OrbMol-v2 proposed, with harmonic thermal terms. Each is one reaction of free molecules in the gas, which was listed by rule, and the pair may react faster in another way. Against measurements on small molecules, ωB97M-V missed three of our five marks. Its reaction enthalpies are off by 7 kJ/mol on average (8%) in 27 cases with no transition metal, which passed, and by 20 (24%) in 14 with one, which missed. Its 16 rates of abstraction are off threefold on average, which passed. Its 12 other rates are off twentyfold, and their changes between like cases by 106%, which missed. The worst are its only two of transition metals: Ti(NMe2)4 with NH3 is ten million times too slow, for no known reason, and Fe(CO)4 with H2, which changes spin, 20,000 times too fast. Its 20 activation energies are off by 7 kJ/mol (42%), which missed. In that order CCSD(T), which lacks that Ti case, is off by 6%, 16%, elevenfold, eightfold and 21%. Four more cases have no calculated rate. Nearly all the rates are of silanes and germanes, and none is of Mo, W, Ru, Rh or Ir, nor of an exchange between centres, a silylation, an addition to an oxo or a transfer of O."], "members": [{"member": "Ru(Me-amd)2(CO) + CH3CH2I → Ru(Me-amd)2(C2H5)I(CO) (Me-amd is N,N'-dimethylacetamidinate, C4H9N2)", "note": "Its own record has doubts.", "ωB97M-V": -52.3, "PW6B95-D3(BJ)": -50.7, "PBE0-D3(BJ)": -49.8, "r²SCAN-D4": -68.2}, {"member": "Ru(Me-amd)2(CO) + CH3OH → RuH(Me-amd)2(CH3O)(CO) (Me-amd is N,N'-dimethylacetamidinate, C4H9N2)", "note": "Its own record has doubts.", "ωB97M-V": 27.1, "PW6B95-D3(BJ)": 31.4, "PBE0-D3(BJ)": 27.8, "r²SCAN-D4": -4.9}, {"member": "Ru(Me-amd)2(CO) + CH4 → RuH(Me-amd)2(CH3)(CO) (Me-amd is N,N'-dimethylacetamidinate, C4H9N2)", "note": "Its own record has doubts.", "ωB97M-V": 80.7, "PW6B95-D3(BJ)": 90.6, "PBE0-D3(BJ)": 78.2, "r²SCAN-D4": 61.7}, {"member": "Ru(Me-amd)2(CO) + H2 → RuH2(Me-amd)2(CO) (Me-amd is N,N'-dimethylacetamidinate, C4H9N2)", "note": "Its own record has doubts.", "ωB97M-V": 13.0, "PW6B95-D3(BJ)": 21.6, "PBE0-D3(BJ)": 4.3, "r²SCAN-D4": -2.0}, {"member": "Ru(Me-amd)2(CO) + H2O → RuH(Me-amd)2(OH)(CO) (Me-amd is N,N'-dimethylacetamidinate, C4H9N2)", "note": "Its own record has doubts.", "ωB97M-V": 37.3, "PW6B95-D3(BJ)": 41.8, "PBE0-D3(BJ)": 36.5, "r²SCAN-D4": 4.0}, {"member": "Ru(Me-amd)2(CO) + HCl → RuH(Me-amd)2Cl(CO) (Me-amd is N,N'-dimethylacetamidinate, C4H9N2)", "note": "Its own record has doubts.", "ωB97M-V": -65.6, "PW6B95-D3(BJ)": -59.2, "PBE0-D3(BJ)": -64.5, "r²SCAN-D4": -85.9}, {"member": "Ru(Me-amd)2(CO) + HI → RuH(Me-amd)2I(CO) (Me-amd is N,N'-dimethylacetamidinate, C4H9N2)", "note": "Its own record has doubts.", "ωB97M-V": -86.9, "PW6B95-D3(BJ)": -82.4, "PBE0-D3(BJ)": -90.4, "r²SCAN-D4": -101.1}, {"member": "Ru(Me-amd)2(CO) + N2H4 → Ru(Me-amd)2(NH2)2(CO) (Me-amd is N,N'-dimethylacetamidinate, C4H9N2)", "note": "Its own record has doubts. ", "ωB97M-V": 2.7, "PW6B95-D3(BJ)": 3.4, "PBE0-D3(BJ)": 5.8, "r²SCAN-D4": -50.7}, {"member": "Ru(Me-amd)2(CO) + NH3 → RuH(Me-amd)2(NH2)(CO) (Me-amd is N,N'-dimethylacetamidinate, C4H9N2)", "note": "Its own record has doubts.", "ωB97M-V": 67.3, "PW6B95-D3(BJ)": 72.0, "PBE0-D3(BJ)": 61.6, "r²SCAN-D4": 33.2}, {"member": "Ru(Me-amd)2(CO) + Si2H6 → Ru(Me-amd)2(SiH3)2(CO) (Me-amd is N,N'-dimethylacetamidinate, C4H9N2)", "note": "Its own record has doubts.", "ωB97M-V": -129.1, "PW6B95-D3(BJ)": -122.5, "PBE0-D3(BJ)": -123.3, "r²SCAN-D4": -125.5}, {"member": "Ru(Me-amd)2(CO) + SiH2Cl2 → Ru(Me-amd)2(SiH2Cl)Cl(CO) (Me-amd is N,N'-dimethylacetamidinate, C4H9N2)", "note": "Its own record has doubts.", "ωB97M-V": -46.4, "PW6B95-D3(BJ)": -44.5, "PBE0-D3(BJ)": -48.3, "r²SCAN-D4": -57.4}, {"member": "Ru(Me-amd)2(CO) + SiH2Cl2 → RuH(Me-amd)2(SiHCl2)(CO) (Me-amd is N,N'-dimethylacetamidinate, C4H9N2)", "note": "Its own record has doubts.", "ωB97M-V": -137.0, "PW6B95-D3(BJ)": -130.2, "PBE0-D3(BJ)": -139.3, "r²SCAN-D4": -137.1}, {"member": "Ru(Me-amd)2(CO) + SiH4 → RuH(Me-amd)2(SiH3)(CO) (Me-amd is N,N'-dimethylacetamidinate, C4H9N2)", "note": "Its own record has doubts.", "ωB97M-V": -104.3, "PW6B95-D3(BJ)": -97.8, "PBE0-D3(BJ)": -107.4, "r²SCAN-D4": -111.4}], "agreement": {"margin": 4.0, "all methods": {"on_each_member's_sign": {"agree": 9, "disagree": 2, "too_close_to_tell": 2}, "on_each_pair's_order": {"agree": 75, "disagree": 0, "too_close_to_tell": 3}}, "PW6B95-D3(BJ) against ωB97M-V": {"on_each_member's_sign": {"agree": 12, "disagree": 0, "too_close_to_tell": 1}, "on_each_pair's_order": {"agree": 78, "disagree": 0}, "mean_difference": 5.15, "mean_absolute_difference_as_percent_of_the_mean_size": 7.9, "mean_absolute_difference_in_changes_between_members_as_percent_of_their_mean_size": 3.6}, "PBE0-D3(BJ) against ωB97M-V": {"on_each_member's_sign": {"agree": 12, "disagree": 0, "too_close_to_tell": 1}, "on_each_pair's_order": {"agree": 76, "disagree": 0, "too_close_to_tell": 2}, "mean_difference": -1.18, "mean_absolute_difference_as_percent_of_the_mean_size": 4.9, "mean_absolute_difference_in_changes_between_members_as_percent_of_their_mean_size": 5.1}, "r²SCAN-D4 against ωB97M-V": {"on_each_member's_sign": {"agree": 9, "disagree": 1, "too_close_to_tell": 3}, "on_each_pair's_order": {"agree": 77, "disagree": 0, "too_close_to_tell": 1}, "mean_difference": -19.4, "mean_absolute_difference_as_percent_of_the_mean_size": 30.5, "mean_absolute_difference_in_changes_between_members_as_percent_of_their_mean_size": 20.4}}}, {"quantity": "the enthalpy of the fastest path's highest saddle over the free reactants at 298 K, in kJ/mol", "methods_and_checks": ["Single points in def2-TZVPD in PySCF, on ωB97X-D3(BJ) structures (or in a few cases ωB97X-V's) that the learned potential OrbMol-v2 proposed, with harmonic thermal terms. Each is one reaction of free molecules in the gas, which was listed by rule, and the pair may react faster in another way. Against measurements on small molecules, ωB97M-V missed three of our five marks. Its reaction enthalpies are off by 7 kJ/mol on average (8%) in 27 cases with no transition metal, which passed, and by 20 (24%) in 14 with one, which missed. Its 16 rates of abstraction are off threefold on average, which passed. Its 12 other rates are off twentyfold, and their changes between like cases by 106%, which missed. The worst are its only two of transition metals: Ti(NMe2)4 with NH3 is ten million times too slow, for no known reason, and Fe(CO)4 with H2, which changes spin, 20,000 times too fast. Its 20 activation energies are off by 7 kJ/mol (42%), which missed. In that order CCSD(T), which lacks that Ti case, is off by 6%, 16%, elevenfold, eightfold and 21%. Four more cases have no calculated rate. Nearly all the rates are of silanes and germanes, and none is of Mo, W, Ru, Rh or Ir, nor of an exchange between centres, a silylation, an addition to an oxo or a transfer of O."], "members": [{"member": "Ru(Me-amd)2(CO) + CH3CH2I → Ru(Me-amd)2(C2H5)I(CO) (Me-amd is N,N'-dimethylacetamidinate, C4H9N2)", "note": "Its own record has doubts.", "ωB97M-V": 57.9, "PW6B95-D3(BJ)": 48.6, "PBE0-D3(BJ)": 51.8, "r²SCAN-D4": 34.7}, {"member": "Ru(Me-amd)2(CO) + CH3OH → RuH(Me-amd)2(CH3O)(CO) (Me-amd is N,N'-dimethylacetamidinate, C4H9N2)", "note": "Its own record has doubts.", "ωB97M-V": 70.7, "PW6B95-D3(BJ)": 78.3, "PBE0-D3(BJ)": 71.1, "r²SCAN-D4": 35.1}, {"member": "Ru(Me-amd)2(CO) + CH4 → RuH(Me-amd)2(CH3)(CO) (Me-amd is N,N'-dimethylacetamidinate, C4H9N2)", "note": "Its own record has doubts.", "ωB97M-V": 117.9, "PW6B95-D3(BJ)": 121.5, "PBE0-D3(BJ)": 105.2, "r²SCAN-D4": 89.0}, {"member": "Ru(Me-amd)2(CO) + H2O → RuH(Me-amd)2(OH)(CO) (Me-amd is N,N'-dimethylacetamidinate, C4H9N2)", "note": "Its own record has doubts.", "ωB97M-V": 81.6, "PW6B95-D3(BJ)": 88.2, "PBE0-D3(BJ)": 81.8, "r²SCAN-D4": 47.3}, {"member": "Ru(Me-amd)2(CO) + HCl → RuH(Me-amd)2Cl(CO) (Me-amd is N,N'-dimethylacetamidinate, C4H9N2)", "note": "Its own record has doubts.", "ωB97M-V": -22.2, "PW6B95-D3(BJ)": -15.8, "PBE0-D3(BJ)": -16.5, "r²SCAN-D4": -21.9}, {"member": "Ru(Me-amd)2(CO) + HI → RuH(Me-amd)2I(CO) (Me-amd is N,N'-dimethylacetamidinate, C4H9N2)", "note": "Its own record has doubts.", "ωB97M-V": -59.0, "PW6B95-D3(BJ)": -58.5, "PBE0-D3(BJ)": -69.0, "r²SCAN-D4": -75.8}, {"member": "Ru(Me-amd)2(CO) + N2H4 → Ru(Me-amd)2(NH2)2(CO) (Me-amd is N,N'-dimethylacetamidinate, C4H9N2)", "note": "Its own record has doubts.", "ωB97M-V": 162.1, "PW6B95-D3(BJ)": 150.6, "PBE0-D3(BJ)": 152.9, "r²SCAN-D4": 103.9}, {"member": "Ru(Me-amd)2(CO) + NH3 → RuH(Me-amd)2(NH2)(CO) (Me-amd is N,N'-dimethylacetamidinate, C4H9N2)", "note": "Its own record has doubts.", "ωB97M-V": 89.0, "PW6B95-D3(BJ)": 95.7, "PBE0-D3(BJ)": 86.2, "r²SCAN-D4": 60.3}, {"member": "Ru(Me-amd)2(CO) + Si2H6 → Ru(Me-amd)2(SiH3)2(CO) (Me-amd is N,N'-dimethylacetamidinate, C4H9N2)", "note": "Its own record has doubts.", "ωB97M-V": -24.1, "PW6B95-D3(BJ)": -27.1, "PBE0-D3(BJ)": -20.1, "r²SCAN-D4": -15.6}, {"member": "Ru(Me-amd)2(CO) + SiH2Cl2 → Ru(Me-amd)2(SiH2Cl)Cl(CO) (Me-amd is N,N'-dimethylacetamidinate, C4H9N2)", "note": "Its own record has doubts.", "ωB97M-V": -11.8, "PW6B95-D3(BJ)": -14.0, "PBE0-D3(BJ)": -14.2, "r²SCAN-D4": -20.7}], "agreement": {"margin": 4.0, "all methods": {"on_each_member's_sign": {"agree": 10, "disagree": 0}, "on_each_pair's_order": {"agree": 41, "disagree": 2, "too_close_to_tell": 2}}, "PW6B95-D3(BJ) against ωB97M-V": {"on_each_member's_sign": {"agree": 10, "disagree": 0}, "on_each_pair's_order": {"agree": 43, "disagree": 0, "too_close_to_tell": 2}, "mean_difference": 0.54, "mean_absolute_difference_as_percent_of_the_mean_size": 8.2, "mean_absolute_difference_in_changes_between_members_as_percent_of_their_mean_size": 9.4}, "PBE0-D3(BJ) against ωB97M-V": {"on_each_member's_sign": {"agree": 10, "disagree": 0}, "on_each_pair's_order": {"agree": 43, "disagree": 0, "too_close_to_tell": 2}, "mean_difference": -3.29, "mean_absolute_difference_as_percent_of_the_mean_size": 7.7, "mean_absolute_difference_in_changes_between_members_as_percent_of_their_mean_size": 8.6}, "r²SCAN-D4 against ωB97M-V": {"on_each_member's_sign": {"agree": 10, "disagree": 0}, "on_each_pair's_order": {"agree": 41, "disagree": 1, "too_close_to_tell": 3}, "mean_difference": -22.6, "mean_absolute_difference_as_percent_of_the_mean_size": 35.0, "mean_absolute_difference_in_changes_between_members_as_percent_of_their_mean_size": 26.6}}}]}